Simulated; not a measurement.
{"title": "P (adatom) + As (top layer) → P (top layer) + As (adatom), on AlAs(110)", "sort": "incorporation of an adatom", "process": "epitaxy on AlAs from the vapour, or its doping, pretreatment or contamination", "equation": "P (adatom) + As (top layer) → P (top layer) + As (adatom)", "surface": "AlAs(110): unreconstructed, and the face of cleavage rather than the usual one of growth. It is clean.", "series": [{"series": "incorporation of an adatom, as the crystal changes (dopant: P; its sublattice: anion sites; face: (110); cover: none)", "what_changes": "the crystal", "here": "AlAs"}, {"series": "incorporation of an adatom, as the dopant changes (its sublattice: anion sites; crystal: AlAs; face: (110); cover: none)", "what_changes": "the dopant", "here": "P"}], "method": {"slab": "The slab has 5 atomic layers, and was built at the bulk's r²SCAN+rVV10 lattice constants. Its lowest layer is held, as is the underside's ending of H. The top's reconstruction and cover were chosen, and weren't tested against others. For this record DFT relaxed all but the 24 held atoms of the slab's 73 (Al₃₀As₃₀PH₁₂), in a periodic cell of 12.02 by 11.33 Å at 90° (1.36 nm²) that is 22.5 Å high.", "dft": "Plane-wave PAW DFT in our DFT code, with a cutoff of 510 eV (around which the plane waves fade out), a 2×2 mesh of k-points shifted from Γ by 0.5 and 0.5 of a step, Gaussian smearing of 0.02 eV and a dipole correction. Structures were converged on r²SCAN+rVV10's own forces, to 0.03 eV/Å unless a doubt says otherwise, by our optimiser, in which a learned potential only chooses the next point. Each energy is then a single point with a search for lower electronic states, magnetic ones included. The values in HSE06-D3(BJ), rev-vdW-DF2 and RPBE are such single points on r²SCAN+rVV10's structures, and not those methods' own minima or saddles. RPBE has no dispersion term, so can put a state that dispersion binds, as it does a large adsorbed molecule, far too high.", "search": "Where a state's sites or forms were searched, that was done with the potential PET-MAD (PET-MAD-S 1.6, learned from r²SCAN without spin), with D3(BJ) added. DFT relaxed the lowest few, and its lowest is given, passing over any that were seen to have split or swapped atoms. A lower form may exist."}, "known_errors": ["This sort of energy hasn't been checked against measurements.", "On our structures, mostly of non-metals, VASP's single points repeated 133 of r²SCAN+rVV10's barriers to 0.008 eV on average (1% of their mean size), and 159 reaction energies to 0.012 eV (1%). A finer k-mesh moved such values by under 0.01 eV on average (under 1%), and by 0.17 eV at most.", "Energies are electronic ones, extrapolated to no smearing, with no zero-point, thermal or entropy terms and no spin–orbit coupling. They hold for this slab and coverage, and the slab's size wasn't varied for this case."], "values": [{"quantity": "incorporation energy", "definition": "The change in energy as an adatom of P and one As atom of the top layer swap roles, which is negative where that is favoured. Each adatom is in the lowest place that was found near the site, other than those in which it enters the lattice, which can be lower. No path between the two was calculated.", "eV": {"r²SCAN+rVV10": -0.24, "HSE06-D3(BJ)": -0.25, "rev-vdW-DF2": -0.23, "RPBE": -0.26}, "agreement": "The slab's 3 methods with dispersion agree on the sign, and span 0.02 eV, or 8% of r²SCAN+rVV10's value. RPBE, without dispersion, has the same sign as r²SCAN+rVV10."}], "states": {"about": "All of these are r²SCAN+rVV10's, unless a key names another method. An atom's number is its place in the cell, and a bonded neighbour is any atom within about 1.3 times the sum of the covalent radii, which at a saddle can be a mere contact. Atoms' moments are Hirshfeld's. A slab's gap and edges are those of the whole thin slab at its k-points, surface states and underside included, so they aren't the material's own. Those points omit Γ, so they can overstate even the slab's gap, and serve only to compare states. The dipole is the whole cell's, and is positive where its positive end is on top.", "each": [{"state": "P as an adatom", "formula": "Al₃₀As₃₀PH₁₂", "forms_relaxed_by_dft": 4, "bonded_neighbours_Å": {"P73": "As6 2.35, Al7 2.41, Al9 2.41", "As4": "Al8 2.43, Al7 2.44, Al16 2.47"}, "bader_charges_e": {"P73": -0.92, "As4": -1.89}, "moments_muB": {"cell": 1.0, "P73": 0.54, "As6": 0.19}, "gap_eV": {"r²SCAN+rVV10": 0.96, "HSE06-D3(BJ)": 1.4}, "band_edges_from_the_vacuum_eV": {"r²SCAN+rVV10": {"highest_filled": -5.69, "lowest_empty": -4.73}, "HSE06-D3(BJ)": {"highest_filled": -5.92, "lowest_empty": -4.51}}, "dipole_e_Å": 0.04, "positions_Å": "As4 1.98 4.04 15.58; As6 -2.01 3.73 15.45; Al7 -0.04 5.32 15.06; Al8 4.00 5.20 14.94; Al9 -3.97 5.32 15.06; Al16 1.99 2.83 13.43; P73 -2.00 5.92 16.32"}, {"state": "P in the top layer, and the As atom that it displaced as an adatom nearby", "formula": "Al₃₀As₃₀PH₁₂", "forms_relaxed_by_dft": 8, "bonded_neighbours_Å": {"As73": "P4 2.36, Al7 2.53, Al8 2.53", "P4": "As73 2.36, Al16 2.38, Al8 2.44, Al7 2.44"}, "bader_charges_e": {"As73": -0.61, "P4": -1.59}, "moments_muB": {"cell": 1.0, "As73": 0.55, "P4": 0.2}, "gap_eV": {"r²SCAN+rVV10": 1.0, "HSE06-D3(BJ)": 1.46}, "band_edges_from_the_vacuum_eV": {"r²SCAN+rVV10": {"highest_filled": -5.57, "lowest_empty": -4.57}, "HSE06-D3(BJ)": {"highest_filled": -5.8, "lowest_empty": -4.34}}, "dipole_e_Å": 0.08, "positions_Å": "P4 2.01 3.88 15.32; Al7 0.03 5.29 15.02; Al8 3.98 5.29 15.02; Al16 2.00 2.77 13.21; As73 2.00 5.95 16.46"}]}, "run_times": ["relaxations with the learned potential PET-MAD and D3(BJ), 2 runs (73 atoms): 67 to 84 s each on 8 vCPUs (AMD EPYC).", "r²SCAN+rVV10 relaxation in our DFT code, with the learned potential PET-MAD choosing the steps, 12 runs (73 atoms): 166 to 965 s each on 16 vCPUs (AMD EPYC, AMD EPYC 9755, Intel Xeon, Intel Xeon 6975P-C).", "r²SCAN+rVV10 single point in our DFT code, with a search for lower electronic states, 12 runs (73 atoms): 100 to 196 s each on 16 vCPUs (AMD EPYC, Intel Xeon).", "rev-vdW-DF2 single point in our DFT code, with a search for lower electronic states, 2 runs (73 atoms): 79 to 165 s each on 16 vCPUs (AMD EPYC, AMD EPYC 9755).", "RPBE single point in our DFT code, with a search for lower electronic states, 2 runs (73 atoms): 67 to 132 s each on 16 vCPUs (AMD EPYC, Intel Xeon 6975P-C).", "HSE06-D3(BJ) single point in our DFT code, with a search for lower electronic states, 2 runs (73 atoms): 509 to 1,037 s each on 16 vCPUs (Intel Xeon, Intel Xeon Platinum 8259CL)."]}